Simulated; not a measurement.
{"material": "R-3m PdCoO₂(01-12) on F-43m InAs(110)", "family": "metals on semiconductors and insulators", "design": {"substrate": "InAs", "film": "PdCoO2", "fit": 1}, "method": "One abrupt interface between two stoichiometric slabs in vacuum, at 0 K, with the film strained to the substrate. Indices are on the axes of each space group's standard setting. Each crystal was relaxed beforehand in r²SCAN+rVV10 in VASP. The learned potential PET-MAD ranked its faces and endings, and with D3 chose the arrangement, and but for magnetic metals and some other magnets set the film's thinning and inner displacements and each slab's far face, which DFT holds as they are. r²SCAN+rVV10 in our DFT code (PAW, 480 eV, dipole correction) relaxed up to 6 Å on each side of the interface, and the same atoms of each slab alone, for up to three pairs of endings. The values are those of the pair with the highest work of separation less the cost of its two cuts, which is the potential's less what the bare slabs gain in DFT. Band edges are those of the unstrained bulk crystals in HSE06, plus any spin–orbit shift from r²SCAN in VASP, lined up by the atoms' potentials in each slab's middle, and followed to the interface along any field there.", "check_against_measurements": {"summary": "The barriers were compared with published measurements on 249 pairs, whatever face was measured and with a pair's two barriers related by its measured gap, and were 0.45 eV off for electrons and 0.53 for holes (root mean square), with the largest misses on wide gaps. Their differences between two substrates under one metal beat predicting none, though for electrons only narrowly without the gaps of over 5 eV, but those between two metals on one substrate didn't: they were 0.44 eV off against 0.38, though 70% of those measured at 0.2 eV or more had the right sign. The works were compared with those of 62 pairs, mostly from liquid drops on ceramics or glass and then raised by 28% (the median by which the solid metals' calculated surface energies exceed their liquids' measured surface tensions), and were 0.76 J/m² too high on average, most of all on nitrides, SiC and diamond, and their differences were worse than predicting none (1.04 against 0.54 J/m²). The dipole is unchecked. Where two metals' barriers were calculated to differ by 0.65 eV or more, the measured difference was typically a third of that, so a ranking of metals is the calculation's, and may not hold in real contacts. The 25 electron barriers that were calculated at 0.6 eV or less, with 1.5 eV or more for holes, were 0.5 eV too low on average. About a fifth of the library was added after this comparison: most of its magnets, ordered alloys and semimetals, every crystal of over 24 atoms, and those with Pr, Nd or a noble gas. Eleven electron barriers with those metals, seven of them Cr's, were then 0.77 eV off, or 0.43 without Cr on BN, which was 2.2 eV too low. Three more were stopped unfinished.", "properties": {"electron barrier": {"bar": "missed, with an error in a change of substrate of 0.63 eV, against a bar of 0.40 and 1.31 for predicting no change", "least_change_taken_as_resolved": "0.65 eV"}, "hole barrier": {"bar": "missed, with an error in a change of substrate of 0.80 eV, against a bar of 0.40 and 1.71 for predicting no change", "least_change_taken_as_resolved": "0.8 eV"}}, "failed": {"a barrier's change between two metals on one substrate": "an error of 0.44 eV, against a bar of 0.40 and 0.38 for predicting no change", "work of separation": "an error in a change of 1.04 J/m², against a bar of 0.45 and 0.54 for predicting no change"}}, "warnings": ["Nothing tests how far the two crystals would react in time, or whether this interface could be grown. Other faces, endings or oxygen contents can give very different values."], "caution": "Some of these results are doubtful; see the notes after them.", "substrate": {"formula": "InAs", "space_group": "F-43m", "lattice_lengths_A": [6.088, 6.088, 6.088], "face": "(110)", "cells_in_the_ending": 1, "outer_planes_before_relaxing": "InAs, InAs at 2.2 Å", "on_the_relaxed_bare_face": "each element's outermost atom lies at a depth of 0.0 Å for As and 0.7 Å for In", "hse06_gap_eV": 0.29, "r2scan_rvv10_gap_without_spin_orbit_coupling_eV": 0.12, "spin_orbit_coupling_included": true, "bare_ionisation_energy_eV": 5.13, "bare_electron_affinity_eV": 4.84}, "film": {"formula": "PdCoO2", "space_group": "R-3m", "lattice_lengths_A": [2.817, 2.817, 17.74], "face": "(01-12)", "cells_in_the_ending": 1, "outer_planes_before_relaxing": "O, PdCo at 0.5 Å, O at 1.1 Å, O at 2.4 Å", "on_the_relaxed_bare_face": "each element's outermost atom lies at a depth of 0.0 Å for O, 0.5 Å for Co and 0.6 Å for Pd", "note": "The lattice lengths are the unstrained crystal's, and the bare levels the strained film's.", "bare_work_function_eV": 5.06}, "fit": "3 cells of PdCoO₂(01-12) on 2 of InAs(110), with [01-1-1] along [001], in 52.4 Å² and 104 atoms; the film is strained by +1.9% and −0.7% in the plane and −0.3% along its normal", "values": {"electron_barrier_eV": 0.04, "hole_barrier_eV": 0.25, "work_of_separation_J_per_m2": 1.27, "shortest_distance_across_A": 2.4, "interface_dipole_eV": 0.19}, "standard_errors": {"electron_barrier_eV": 0.2, "hole_barrier_eV": 0.2, "interface_dipole_eV": 0.2}, "definitions": {"electron_barrier_eV": "The substrate's conduction edge less the Fermi level.", "hole_barrier_eV": "The Fermi level less the substrate's valence edge.", "work_of_separation_J_per_m2": "The energy to part the interface into two relaxed slabs, with the film still strained.", "shortest_distance_across_A": "The shortest distance between an atom of the substrate and one of the film.", "interface_dipole_eV": "How far joining raises the film's levels against the substrate's, from where a common vacuum level puts them.", "standard_errors": "Rough allowances for tied endings, a field in a slab, charge in r²SCAN's bands or a semimetal's gap on the k-mesh. They aren't statistical, and leave out the method's own error."}, "search": ["the learned potential PET-MAD, with D3's dispersion, relaxed 32 placings, and has a work of separation of 1.19 J/m² for this one", "InAs ends, before relaxing and in one cell of its face, in InAs, InAs at 2.2 Å", "PdCoO₂ ends, before relaxing and in one cell of its face, in O, PdCo at 0.5 Å, O at 1.1 Å, O at 2.4 Å"], "other_endings": [], "bonding": "shortest distance across 2.40 Å (Co–As, the film's atom first); contacts within 1.17 times their covalent radii and 0.7 Å of both atoms' shortest: Co–As 3.8 per nm² at 2.40 Å, Pd–In 5.7 per nm² at 2.63–2.77 Å", "structure": {"cell_A": [[0.0, 6.088, 0.0], [-8.609, 0.0, 0.0], [0.0, 0.0, 48.0]], "symbols": "In As In As In As In As In As In As In As In As In As In As In As In As In As In As In As In As In As In As In As In As In As In As O Co Pd O O Co Pd O O Co Pd O O Co Pd O O Co Pd O O Co Pd O O Co Pd O O Co Pd O O Co Pd O O Co Pd O O Co Pd O O Co Pd O O Co Pd O O Co Pd O O Co Pd O", "substrate_atoms": 44, "positions_from_the_learned_potential_A": [[-4.3, 0.43, 7.81], [-2.15, 1.72, 7.08], [-2.14, 3.03, 9.39], [-4.3, 4.55, 9.52], [-4.3, 0.02, 11.67], [-2.15, 1.55, 11.61], [-2.15, 3.04, 13.79], [-4.3, 4.57, 13.79], [-0.0, 6.09, 15.94], [-2.15, 1.52, 15.94], [-2.15, 3.04, 18.09], [-0.0, 4.57, 18.09], [-4.3, 0.0, 20.24], [-2.15, 1.52, 20.24], [-2.15, 3.04, 22.4], [-4.3, 4.57, 22.4], [-4.31, 6.06, 24.56], [-2.19, 1.53, 24.55], [-2.21, 3.04, 26.71], [-4.32, 4.61, 26.78], [-4.32, 0.19, 28.82], [-1.99, 1.55, 28.86], [-8.61, 0.43, 7.81], [-6.45, 1.72, 7.08], [-6.45, 3.03, 9.39], [-8.6, 4.55, 9.52], [-8.61, 0.02, 11.67], [-6.45, 1.55, 11.61], [-6.46, 3.04, 13.79], [0.0, 4.57, 13.79], [-4.3, 6.09, 15.94], [-6.46, 1.52, 15.94], [-6.46, 3.04, 18.09], [-4.3, 4.57, 18.09], [0.0, 0.0, 20.24], [-6.46, 1.52, 20.24], [-6.46, 3.04, 22.4], [0.0, 4.57, 22.4], [-0.01, 0.06, 24.49], [-6.43, 1.53, 24.55], [-6.44, 3.04, 26.71], [-0.02, 4.46, 26.51], [-0.01, 5.94, 28.57], [-6.65, 1.56, 28.86], [-2.9, 5.13, 40.92], [-1.46, 0.07, 40.38], [-2.89, 3.26, 40.34], [-2.9, 1.28, 39.94], [-1.46, 5.79, 38.58], [-2.9, 0.82, 38.08], [-1.46, 3.87, 38.05], [-1.46, 1.94, 37.55], [-2.9, 0.33, 36.25], [-1.46, 1.45, 35.73], [-2.9, 4.5, 35.73], [-2.89, 2.58, 35.21], [-1.46, 0.96, 33.91], [-2.89, 2.09, 33.38], [-1.46, 5.11, 33.42], [-1.45, 3.21, 32.83], [-2.91, 1.6, 31.58], [-1.49, 2.7, 30.93], [-2.89, 5.72, 31.1], [-2.92, 3.85, 30.5], [-5.77, 5.13, 40.92], [-4.33, 0.07, 40.38], [-5.76, 3.26, 40.34], [-5.77, 1.28, 39.94], [-4.33, 5.79, 38.58], [-5.77, 0.82, 38.08], [-4.33, 3.87, 38.05], [-4.33, 1.94, 37.55], [-5.77, 0.33, 36.25], [-4.33, 1.45, 35.73], [-5.77, 4.5, 35.73], [-5.77, 2.58, 35.21], [-4.33, 0.97, 33.92], [-5.78, 2.09, 33.38], [-4.33, 5.13, 33.41], [-4.33, 3.21, 32.88], [-5.75, 1.6, 31.58], [-4.33, 2.82, 31.09], [-5.78, 5.72, 31.1], [-5.74, 3.85, 30.51], [-0.03, 5.13, 40.92], [-7.2, 0.07, 40.38], [-0.02, 3.26, 40.34], [-0.03, 1.28, 39.94], [-7.2, 5.79, 38.58], [-0.03, 0.82, 38.08], [-7.2, 3.87, 38.05], [-7.2, 1.94, 37.55], [-0.03, 0.33, 36.25], [-7.2, 1.45, 35.73], [-0.03, 4.5, 35.73], [-0.03, 2.58, 35.19], [-7.2, 0.96, 33.91], [-0.03, 2.08, 33.34], [-7.2, 5.11, 33.42], [-7.21, 3.21, 32.83], [-0.03, 1.56, 31.52], [-7.17, 2.7, 30.93], [-0.03, 5.64, 31.15], [-0.03, 3.79, 30.43]], "relaxed_positions_A": [[-4.3, 0.43, 7.81], [-2.15, 1.72, 7.08], [-2.14, 3.03, 9.39], [-4.3, 4.55, 9.52], [-4.3, 0.02, 11.67], [-2.15, 1.55, 11.61], [-2.15, 3.04, 13.79], [-4.3, 4.57, 13.79], [0.0, 6.09, 15.94], [-2.15, 1.52, 15.94], [-2.15, 3.04, 18.09], [0.0, 4.57, 18.09], [-4.3, 0.0, 20.24], [-2.15, 1.52, 20.24], [-2.15, 3.04, 22.4], [-4.3, 4.57, 22.4], [-4.31, 6.05, 24.56], [-2.2, 1.54, 24.55], [-2.21, 3.07, 26.71], [-4.32, 4.66, 26.82], [-4.32, 0.28, 28.88], [-1.96, 1.59, 28.85], [-8.61, 0.43, 7.81], [-6.45, 1.72, 7.08], [-6.45, 3.03, 9.39], [-8.6, 4.55, 9.52], [-8.61, 0.02, 11.67], [-6.45, 1.55, 11.61], [-6.46, 3.04, 13.79], [0.0, 4.57, 13.79], [-4.3, 6.09, 15.94], [-6.46, 1.52, 15.94], [-6.46, 3.04, 18.09], [-4.3, 4.57, 18.09], [0.0, 0.0, 20.24], [-6.46, 1.52, 20.24], [-6.46, 3.04, 22.4], [0.0, 4.57, 22.4], [-0.01, 0.09, 24.48], [-6.42, 1.54, 24.55], [-6.43, 3.07, 26.71], [-0.01, 4.47, 26.48], [-0.02, 5.96, 28.54], [-6.68, 1.59, 28.85], [-2.89, 5.1, 40.93], [-1.46, 0.04, 40.4], [-2.89, 3.23, 40.36], [-2.89, 1.25, 39.96], [-1.46, 5.76, 38.6], [-2.89, 0.79, 38.1], [-1.46, 3.83, 38.07], [-1.46, 1.91, 37.57], [-2.89, 0.3, 36.27], [-1.46, 1.42, 35.75], [-2.89, 4.47, 35.75], [-2.89, 2.55, 35.23], [-1.46, 0.92, 33.93], [-2.88, 2.06, 33.4], [-1.45, 5.07, 33.44], [-1.44, 3.18, 32.86], [-2.9, 1.56, 31.61], [-1.49, 2.67, 30.95], [-2.89, 5.66, 31.14], [-2.94, 3.8, 30.52], [-5.76, 5.1, 40.93], [-4.33, 0.04, 40.4], [-5.76, 3.23, 40.36], [-5.76, 1.25, 39.96], [-4.33, 5.76, 38.6], [-5.76, 0.79, 38.1], [-4.33, 3.83, 38.07], [-4.33, 1.91, 37.57], [-5.76, 0.3, 36.27], [-4.33, 1.42, 35.75], [-5.76, 4.47, 35.75], [-5.77, 2.55, 35.23], [-4.33, 0.93, 33.93], [-5.78, 2.06, 33.4], [-4.33, 5.09, 33.42], [-4.33, 3.18, 32.9], [-5.75, 1.56, 31.61], [-4.33, 2.77, 31.11], [-5.76, 5.66, 31.14], [-5.71, 3.8, 30.52], [-0.02, 5.1, 40.93], [-7.2, 0.04, 40.4], [-0.02, 3.23, 40.36], [-0.02, 1.25, 39.96], [-7.2, 5.76, 38.6], [-0.02, 0.79, 38.1], [-7.2, 3.83, 38.07], [-7.2, 1.91, 37.57], [-0.02, 0.3, 36.27], [-7.2, 1.42, 35.75], [-0.02, 4.47, 35.75], [-0.02, 2.54, 35.21], [-7.2, 0.92, 33.93], [-0.02, 2.05, 33.36], [-7.2, 5.07, 33.44], [-7.21, 3.18, 32.86], [-0.02, 1.54, 31.53], [-7.16, 2.67, 30.95], [-0.02, 5.61, 31.14], [-0.02, 3.76, 30.41]], "largest_force_eV_per_A": 0.011}, "notes_on_the_results": {"known_limit": "Against measurements of liquid metals on crystals with a gap, this method's works of separation did worse than predicting no change. They are those of ideal, clean faces, and can be many times the measured ones, above all on diamond, SiC and nitrides. Our DFT code often warns that a k-mesh, which is shifted off Γ, lacks the crystal's symmetry. For 107 bulk crystals with that warning, the HSE06 gaps were within 0.1 eV of VASP's. Its effect on the slabs is untested. ", "warnings": ["r²SCAN all but closes InAs's gap, so its edges are less sure.", "The Fermi level has reached r²SCAN's own conduction band, whose carriers hold it back, so the barriers are less sure. The edges are read just behind the relaxed atoms."]}, "run_times": ["structure search with the learned potential PET-MAD and D3 (104 atoms): 237 s on 16 vCPUs (AMD EPYC).", "r²SCAN+rVV10 potentials and edges of a bulk crystal in our DFT code (2 atoms): 4 s on 16 vCPUs (AMD EPYC).", "HSE06 band edges of a bulk crystal in our DFT code (2 atoms): 6 s on 16 vCPUs (AMD EPYC).", "r²SCAN+rVV10 relaxation of a slab in our DFT code, 3 runs (44 to 104 atoms): 39 to 269 s each on 16 vCPUs (AMD EPYC).", "r²SCAN+rVV10 single point of a slab in our DFT code, 3 runs (44 to 104 atoms): 57 to 302 s each on 16 vCPUs (AMD EPYC)."]}